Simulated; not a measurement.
{"material": "Pm-3m LaMg(110) on Pnma SrIn₂O₄(001)", "family": "metals on semiconductors and insulators", "design": {"substrate": "SrIn2O4", "film": "LaMg", "fit": 1}, "method": "One abrupt interface between two stoichiometric slabs in vacuum, at 0 K, with the film strained to the substrate. Indices are on the axes of each space group's standard setting. Each crystal was relaxed beforehand in r²SCAN+rVV10 in VASP. The learned potential PET-MAD ranked its faces and endings, and with D3 chose the arrangement, and but for magnetic metals and some other magnets set the film's thinning and inner displacements and each slab's far face, which DFT holds as they are. r²SCAN+rVV10 in our DFT code (PAW, 480 eV, dipole correction) relaxed up to 6 Å on each side of the interface, and the same atoms of each slab alone, for up to three pairs of endings. The values are those of the pair with the highest work of separation less the cost of its two cuts, which is the potential's less what the bare slabs gain in DFT. Band edges are those of the unstrained bulk crystals in HSE06, plus any spin–orbit shift from r²SCAN in VASP, lined up by the atoms' potentials in each slab's middle, and followed to the interface along any field there.", "check_against_measurements": {"summary": "The barriers were compared with published measurements on 249 pairs, whatever face was measured and with a pair's two barriers related by its measured gap, and were 0.45 eV off for electrons and 0.53 for holes (root mean square), with the largest misses on wide gaps. Their differences between two substrates under one metal beat predicting none, though for electrons only narrowly without the gaps of over 5 eV, but those between two metals on one substrate didn't: they were 0.44 eV off against 0.38, though 70% of those measured at 0.2 eV or more had the right sign. The works were compared with those of 62 pairs, mostly from liquid drops on ceramics or glass and then raised by 28% (the median by which the solid metals' calculated surface energies exceed their liquids' measured surface tensions), and were 0.76 J/m² too high on average, most of all on nitrides, SiC and diamond, and their differences were worse than predicting none (1.04 against 0.54 J/m²). The dipole is unchecked. Where two metals' barriers were calculated to differ by 0.65 eV or more, the measured difference was typically a third of that, so a ranking of metals is the calculation's, and may not hold in real contacts. The 25 electron barriers that were calculated at 0.6 eV or less, with 1.5 eV or more for holes, were 0.5 eV too low on average. About a fifth of the library was added after this comparison: most of its magnets, ordered alloys and semimetals, every crystal of over 24 atoms, and those with Pr, Nd or a noble gas. Eleven electron barriers with those metals, seven of them Cr's, were then 0.77 eV off, or 0.43 without Cr on BN, which was 2.2 eV too low. Three more were stopped unfinished.", "properties": {"electron barrier": {"bar": "missed, with an error in a change of substrate of 0.63 eV, against a bar of 0.40 and 1.31 for predicting no change", "least_change_taken_as_resolved": "0.65 eV"}, "hole barrier": {"bar": "missed, with an error in a change of substrate of 0.80 eV, against a bar of 0.40 and 1.71 for predicting no change", "least_change_taken_as_resolved": "0.8 eV"}}, "failed": {"a barrier's change between two metals on one substrate": "an error of 0.44 eV, against a bar of 0.40 and 0.38 for predicting no change", "work of separation": "an error in a change of 1.04 J/m², against a bar of 0.45 and 0.54 for predicting no change"}}, "known_limit": "Against measurements of liquid metals on crystals with a gap, this method's works of separation did worse than predicting no change. They are those of ideal, clean faces, and can be many times the measured ones, above all on diamond, SiC and nitrides.", "warnings": ["Only those faces of SrIn₂O₄ that have small cells were tried, so it may have one of lower energy.", "Nothing tests how far the two crystals would react in time, or whether this interface could be grown. Other faces, endings or oxygen contents can give very different values."], "caution": "Some of these results are doubtful; see the notes after them.", "substrate": {"formula": "SrIn2O4", "space_group": "Pnma", "lattice_lengths_A": [9.829, 3.275, 11.516], "face": "(001)", "cells_in_the_ending": 1, "outer_planes_before_relaxing": "O, SrO at 0.7 Å, In₂ at 1.3 Å, O at 1.6 Å", "on_the_relaxed_bare_face": "each element's outermost atom lies at a depth of 0.0 Å for O, 0.7 Å for Sr and 1.0 Å for In", "hse06_gap_eV": 3.49, "r2scan_rvv10_gap_without_spin_orbit_coupling_eV": 2.58, "spin_orbit_coupling_included": true, "bare_ionisation_energy_eV": 6.8, "bare_electron_affinity_eV": 3.31}, "film": {"formula": "LaMg", "space_group": "Pm-3m", "lattice_lengths_A": [3.963, 3.963, 3.963], "face": "(110)", "cells_in_the_ending": 1, "outer_planes_before_relaxing": "LaMg, LaMg at 2.8 Å", "on_the_relaxed_bare_face": "each element's outermost atom lies at a depth of 0.0 Å for La and 0.0 Å for Mg", "note": "The lattice lengths are the unstrained crystal's, and the bare levels the strained film's.", "bare_work_function_eV": 3.34}, "fit": "3 cells of LaMg(110) on 2 of SrIn₂O₄(001), with [1-11] along [010], in 64.4 Å² and 142 atoms; the film is strained by +1.2% and −4.6% in the plane and +0.6% along its normal", "values": {"electron_barrier_eV": -0.18, "hole_barrier_eV": 3.67, "work_of_separation_J_per_m2": 3.71, "shortest_distance_across_A": 1.98, "interface_dipole_eV": 0.21}, "standard_errors": {"electron_barrier_eV": 0.2, "hole_barrier_eV": 0.2, "interface_dipole_eV": 0.2}, "definitions": {"electron_barrier_eV": "The substrate's conduction edge less the Fermi level.", "hole_barrier_eV": "The Fermi level less the substrate's valence edge.", "work_of_separation_J_per_m2": "The energy to part the interface into two relaxed slabs, with the film still strained.", "shortest_distance_across_A": "The shortest distance between an atom of the substrate and one of the film.", "interface_dipole_eV": "How far joining raises the film's levels against the substrate's, from where a common vacuum level puts them.", "standard_errors": "Rough allowances for tied endings, a field in a slab, charge in r²SCAN's bands or a semimetal's gap on the k-mesh. They aren't statistical, and leave out the method's own error."}, "search": ["the learned potential PET-MAD, with D3's dispersion, relaxed 32 placings, and has a work of separation of 2.14 J/m² for this one", "SrIn₂O₄ ends, before relaxing and in one cell of its face, in O, SrO at 0.7 Å, In₂ at 1.3 Å, O at 1.6 Å", "LaMg ends, before relaxing and in one cell of its face, in LaMg, LaMg at 2.8 Å"], "other_endings": [], "bonding": "shortest distance across 1.98 Å (Mg–O, the film's atom first); contacts within 1.17 times their covalent radii and 0.7 Å of both atoms' shortest: Mg–O 9.3 per nm² at 1.98–2.10 Å, La–O 15.5 per nm² at 2.25–2.68 Å", "structure": {"cell_A": [[6.55, 0.0, 0.0], [0.0, 9.829, 0.0], [0.0, 0.0, 50.4]], "symbols": "O O Sr In In O O O O In In Sr O O O O Sr In In O O O O In In Sr O O O O Sr In In O O O O In In Sr O O O O Sr In In O O O O In In Sr O O O O Sr In In O O O O In In Sr O O O O Sr In In O O O O In In Sr O O O O Sr In In O O O O In In Sr O O O O Sr In In O O O O In In Sr O O La Mg La Mg La Mg La Mg La Mg La Mg La Mg La Mg La Mg La Mg La Mg La Mg La Mg La Mg La Mg", "substrate_atoms": 112, "positions_from_the_learned_potential_A": [[0.82, 9.71, 7.67], [2.46, 2.83, 8.27], [0.82, 7.48, 8.41], [0.82, 4.0, 8.78], [2.46, 0.72, 8.65], [2.45, 5.59, 8.87], [2.46, 8.48, 9.88], [0.82, 1.16, 10.26], [0.82, 4.18, 10.88], [0.82, 9.05, 11.25], [2.46, 5.62, 11.25], [2.46, 2.37, 11.72], [0.82, 6.92, 11.89], [2.46, 9.59, 12.53], [2.46, 4.69, 13.24], [0.82, 2.03, 13.82], [2.46, 7.31, 13.99], [2.46, 0.69, 14.46], [0.82, 4.12, 14.52], [0.82, 9.04, 14.88], [0.82, 6.11, 15.5], [2.46, 3.72, 15.99], [2.46, 0.79, 16.61], [2.46, 5.71, 16.97], [0.82, 9.14, 17.03], [0.82, 2.51, 17.5], [2.46, 7.8, 17.67], [0.82, 5.13, 18.25], [0.82, 0.22, 19.0], [2.46, 2.88, 19.58], [0.82, 7.43, 19.75], [0.82, 4.23, 20.22], [2.46, 0.8, 20.28], [2.46, 5.71, 20.64], [2.46, 8.64, 21.26], [0.82, 1.19, 21.74], [0.82, 4.12, 22.36], [0.82, 9.03, 22.73], [2.46, 5.6, 22.78], [2.46, 2.4, 23.26], [0.82, 6.95, 23.43], [2.46, 9.61, 24.01], [2.46, 4.76, 24.82], [0.81, 2.04, 25.41], [2.46, 7.3, 25.52], [2.47, 0.64, 25.94], [0.8, 4.14, 26.01], [0.82, 8.99, 26.33], [0.8, 6.06, 27.23], [2.45, 3.69, 27.47], [2.48, 0.75, 28.04], [2.42, 5.5, 28.6], [0.9, 8.92, 28.52], [0.8, 2.34, 28.7], [2.23, 6.83, 30.14], [0.73, 4.48, 30.0], [4.09, 9.71, 7.67], [5.73, 2.83, 8.27], [4.09, 7.48, 8.41], [4.09, 4.0, 8.78], [5.73, 0.72, 8.65], [5.73, 5.59, 8.87], [5.73, 8.48, 9.88], [4.09, 1.16, 10.26], [4.09, 4.18, 10.88], [4.09, 9.05, 11.25], [5.73, 5.62, 11.25], [5.73, 2.37, 11.72], [4.09, 6.92, 11.89], [5.73, 9.59, 12.53], [5.73, 4.69, 13.24], [4.09, 2.03, 13.82], [5.73, 7.31, 13.99], [5.73, 0.69, 14.46], [4.09, 4.12, 14.52], [4.09, 9.04, 14.88], [4.09, 6.11, 15.5], [5.73, 3.72, 15.99], [5.73, 0.79, 16.61], [5.73, 5.71, 16.97], [4.09, 9.14, 17.03], [4.09, 2.51, 17.5], [5.73, 7.8, 17.67], [4.09, 5.13, 18.25], [4.09, 0.22, 19.0], [5.73, 2.88, 19.58], [4.09, 7.43, 19.75], [4.09, 4.23, 20.22], [5.73, 0.8, 20.28], [5.73, 5.71, 20.64], [5.73, 8.64, 21.26], [4.09, 1.19, 21.74], [4.09, 4.12, 22.36], [4.09, 9.03, 22.73], [5.73, 5.6, 22.78], [5.73, 2.4, 23.26], [4.09, 6.95, 23.43], [5.73, 9.61, 24.01], [5.72, 4.76, 24.81], [4.1, 2.04, 25.38], [5.73, 7.29, 25.52], [5.73, 0.63, 25.97], [4.09, 4.12, 26.02], [4.11, 8.98, 26.37], [4.08, 6.04, 27.29], [5.7, 3.71, 27.49], [5.7, 0.76, 28.13], [5.73, 5.54, 28.63], [4.1, 9.0, 28.6], [4.07, 2.39, 28.79], [5.74, 6.93, 30.22], [3.96, 4.45, 30.23], [4.08, 6.68, 42.73], [0.81, 6.68, 42.7], [6.26, 5.05, 40.0], [5.17, 8.32, 40.02], [4.07, 6.68, 37.2], [0.8, 6.68, 37.2], [6.53, 4.99, 34.51], [5.17, 8.27, 34.41], [3.95, 6.72, 31.52], [0.7, 6.28, 31.19], [6.27, 0.13, 42.73], [2.99, 0.13, 42.7], [1.89, 8.32, 40.0], [0.8, 1.77, 40.02], [6.25, 0.13, 37.2], [2.98, 0.13, 37.2], [1.87, 8.24, 34.4], [0.86, 1.61, 34.25], [6.09, 9.65, 31.35], [2.83, 0.31, 31.59], [1.9, 3.4, 42.73], [5.18, 3.4, 42.7], [4.08, 1.77, 40.0], [2.99, 5.05, 40.02], [1.89, 3.41, 37.2], [5.16, 3.41, 37.2], [4.17, 1.71, 34.34], [3.27, 5.01, 34.47], [2.09, 3.5, 31.76], [5.33, 3.52, 31.65]], "relaxed_positions_A": [[0.82, 9.71, 7.67], [2.46, 2.83, 8.27], [0.82, 7.48, 8.41], [0.82, 4.0, 8.78], [2.46, 0.72, 8.65], [2.45, 5.59, 8.87], [2.46, 8.48, 9.88], [0.82, 1.16, 10.26], [0.82, 4.18, 10.88], [0.82, 9.05, 11.25], [2.46, 5.62, 11.25], [2.46, 2.37, 11.72], [0.82, 6.92, 11.89], [2.46, 9.59, 12.53], [2.46, 4.69, 13.24], [0.82, 2.03, 13.82], [2.46, 7.31, 13.99], [2.46, 0.69, 14.46], [0.82, 4.12, 14.52], [0.82, 9.04, 14.88], [0.82, 6.11, 15.5], [2.46, 3.72, 15.99], [2.46, 0.79, 16.61], [2.46, 5.71, 16.97], [0.82, 9.14, 17.03], [0.82, 2.51, 17.5], [2.46, 7.8, 17.67], [0.82, 5.13, 18.25], [0.82, 0.22, 19.0], [2.46, 2.88, 19.58], [0.82, 7.43, 19.75], [0.82, 4.23, 20.22], [2.46, 0.8, 20.28], [2.46, 5.71, 20.64], [2.46, 8.64, 21.26], [0.82, 1.19, 21.74], [0.82, 4.12, 22.36], [0.82, 9.03, 22.73], [2.46, 5.6, 22.78], [2.46, 2.4, 23.26], [0.82, 6.95, 23.43], [2.46, 9.61, 24.01], [2.46, 4.69, 24.72], [0.84, 2.05, 25.47], [2.47, 7.35, 25.46], [2.5, 0.67, 26.0], [0.83, 4.19, 25.98], [0.84, 9.07, 26.42], [0.8, 6.15, 26.96], [2.49, 3.85, 27.5], [2.57, 0.8, 28.15], [2.44, 5.89, 28.47], [0.92, 8.91, 28.62], [0.85, 2.42, 28.58], [1.98, 5.9, 32.95], [-0.29, 2.5, 30.74], [4.09, 9.71, 7.67], [5.73, 2.83, 8.27], [4.09, 7.48, 8.41], [4.09, 4.0, 8.78], [5.73, 0.72, 8.65], [5.73, 5.59, 8.87], [5.73, 8.48, 9.88], [4.09, 1.16, 10.26], [4.09, 4.18, 10.88], [4.09, 9.05, 11.25], [5.73, 5.62, 11.25], [5.73, 2.37, 11.72], [4.09, 6.92, 11.89], [5.73, 9.59, 12.53], [5.73, 4.69, 13.24], [4.09, 2.03, 13.82], [5.73, 7.31, 13.99], [5.73, 0.69, 14.46], [4.09, 4.12, 14.52], [4.09, 9.04, 14.88], [4.09, 6.11, 15.5], [5.73, 3.72, 15.99], [5.73, 0.79, 16.61], [5.73, 5.71, 16.97], [4.09, 9.14, 17.03], [4.09, 2.51, 17.5], [5.73, 7.8, 17.67], [4.09, 5.13, 18.25], [4.09, 0.22, 19.0], [5.73, 2.88, 19.58], [4.09, 7.43, 19.75], [4.09, 4.23, 20.22], [5.73, 0.8, 20.28], [5.73, 5.71, 20.64], [5.73, 8.64, 21.26], [4.09, 1.19, 21.74], [4.09, 4.12, 22.36], [4.09, 9.03, 22.73], [5.73, 5.6, 22.78], [5.73, 2.4, 23.26], [4.09, 6.95, 23.43], [5.73, 9.61, 24.01], [5.74, 4.69, 24.72], [4.12, 2.04, 25.36], [5.74, 7.35, 25.46], [5.74, 0.66, 26.03], [4.1, 4.15, 26.0], [4.12, 9.04, 26.43], [4.11, 6.13, 26.9], [5.74, 3.79, 27.46], [5.71, 0.78, 28.23], [5.72, 5.82, 28.48], [4.11, 9.04, 28.66], [4.16, 2.61, 28.94], [5.97, 5.13, 32.12], [3.5, 4.1, 30.86], [4.08, 6.58, 42.92], [0.81, 6.58, 42.89], [6.26, 4.95, 40.19], [5.17, 8.23, 40.21], [4.07, 6.59, 37.39], [0.79, 6.59, 37.39], [6.26, 5.13, 34.51], [5.12, 8.37, 34.3], [4.0, 6.38, 31.39], [0.6, 6.83, 31.76], [6.26, 0.03, 42.92], [2.99, 0.03, 42.89], [1.89, 8.23, 40.19], [0.8, 1.67, 40.21], [6.25, 0.04, 37.39], [2.98, 0.04, 37.39], [1.87, 8.1, 34.48], [0.54, 1.64, 34.5], [6.03, 10.13, 31.39], [2.78, 0.08, 31.85], [1.9, 3.31, 42.92], [5.17, 3.31, 42.89], [4.07, 1.67, 40.19], [2.98, 4.95, 40.21], [1.89, 3.31, 37.39], [5.16, 3.31, 37.39], [3.82, 1.69, 34.72], [2.99, 5.02, 34.53], [1.52, 3.68, 31.85], [4.94, 3.36, 32.01]], "largest_force_eV_per_A": 0.059}, "notes_on_the_results": {"warnings": ["The Fermi level has reached r²SCAN's own conduction band, whose carriers hold it back, so the barriers are less sure. The edges are read just behind the relaxed atoms.", "A negative barrier's size isn't reliable, since the edges were corrected after the charge had settled, and the k-mesh misses the band's extremum. It means that there is little or no barrier, and that the other is about the gap.", "The joined cell has rearranged, moving an atom of O in SrIn₂O₄ by 4.2 Å, and another search could end elsewhere.", "The crystals have begun to react or mix, and the values include that. These atoms have lost at least half of their shortest bonds to their own crystal, and are bonded to the other: 2 In of SrIn₂O₄ (from O to La) and 4 O of SrIn₂O₄ (from In to Mg)."]}, "run_times": ["structure search with the learned potential PET-MAD and D3 (142 atoms): 323 s on 16 vCPUs (AMD EPYC).", "r²SCAN+rVV10 potentials and edges of a bulk crystal in our DFT code (28 atoms): 10 s on 16 vCPUs (AMD EPYC).", "HSE06 band edges of a bulk crystal in our DFT code (28 atoms): 8 s on 60 vCPUs (AMD EPYC).", "r²SCAN+rVV10 relaxation of a slab in our DFT code, 3 runs (30 to 142 atoms): 52 to 1,856 s each on 16 vCPUs (Intel Xeon).", "r²SCAN+rVV10 single point of a slab in our DFT code (142 atoms): 196 s on 60 vCPUs (AMD EPYC).", "r²SCAN+rVV10 single point of a slab in our DFT code, 2 runs (30 to 112 atoms): 58 to 280 s each on 16 vCPUs (Intel Xeon)."]}